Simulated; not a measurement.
{"property": "how strain changes a point defect's energies", "host": "monoclinic HfO2", "formula": "HfO2", "defect": "an interstitial N", "symbol": "N_i", "method": "Plane-wave PAW DFT, in a supercell of 144 sites with one k-point away from Γ, Gaussian smearing of 0.01 eV and no symmetry, at 0 K and without vibrations, dispersion or spin–orbit coupling. Each charge starts from its own lowest site, structure and spin, which a search of many sites, rebonded shapes and random moves had found in r²SCAN and HSE06, without strain and with an older build. HSE06 relaxed the atoms to 0.005 eV/Å without strain, and to 0.01 at each strain of the series. DD-r²SCAN and r²SCAN each moved the atoms again, without strain. Each method has its own lattice and elastic constants, and its cutoff's middle is 510 eV in HSE06, 570 eV in DD-r²SCAN and 570 eV in r²SCAN. DD-r²SCAN is a dielectric-dependent global hybrid on r²SCAN, whose 22.0% of exact exchange is the inverse of r²SCAN's optical permittivity. Each relaxed cell was searched for lower electronic states, with an open shell's net spin held. A strained one starts from the unstrained structure and magnetic order, so another form may come lower under strain. Dipoles come from the stress less the perfect supercell's, averaged over the defect's own symmetry. Charged formation energies have Kumagai and Oba's correction, with r²SCAN's static permittivity and its slope in the strain. Their dipoles take the band edge's own slope, in place of the program's estimated offset.", "known_error": "Against measurements, and as a share of their mean size, HSE06 missed the volumes of 12 dopants in Si, Ge, GaAs and diamond by 20% on average, the pressure shifts of 16 levels in Si, Ge, GaAs and InP by 19%, and the traceless dipoles of 6 defects in Si and diamond by 26%, with every clear sign right. Most of those levels' shifts are largely the band's own. No other host was checked, and so no oxide or nitride.", "definitions": "Strain and stress are positive in tension. The conventional cell's a lies along x and its b in the plane of x and y, and tensors are listed as xx, yy, zz, yz, xz and xy. The elastic dipole is minus the formation energy's slope in the strain, with the atoms' chemical potentials fixed. The relaxation volume is that energy's slope in the pressure, where 1 Å³ is 6.24 meV/GPa. It's the crystal's change of volume at a fixed number of sites. An atom's listed neighbours are only its nearest, and may leave out bonds that are over about a tenth longer. A charged defect's values depend on where its electrons go, and have the Fermi level tied to the valence band's top unless they name the conduction band. Where a strain splits either edge, dipoles and slopes take its mean, while the series takes the highest valence state and the lowest conduction one. Under biaxial strain the crystal is a film on the named plane with a free face, and under uniaxial stress a bar along the named direction with free sides, both by linear elasticity. The values hold only for the printed form and its copies under the host's symmetry. Any form on an unlike site or along an unlike bond wasn't strained, though it can lie close in energy and have slopes of the other sign.", "notes": ["By the search it can also take the charge -3, -1 and 0, at which it wasn't strained.", "All the methods share a supercell and k-point that needn't have the host's symmetry. Where an unpaired electron has nearly equal orbitals to choose from, that can pick one or turn the dipole."], "host_crystal": {"space_group": "P2_1/c", "a_b_c_Å": {"HSE06": [5.127, 5.174, 5.302], "DD-r²SCAN": [5.102, 5.164, 5.274], "r²SCAN": [5.113, 5.182, 5.295]}, "β_in_HSE06_degrees": 99.6, "volume_per_atom_Å3": {"HSE06": 11.56, "DD-r²SCAN": 11.42, "r²SCAN": 11.53}, "bulk_modulus_GPa": {"HSE06": 209, "DD-r²SCAN": 202, "r²SCAN": 195}, "elastic_constants_in_HSE06_GPa": {"C11": 358, "C12": 180, "C13": 107, "C15": 45, "C22": 421, "C23": 174, "C25": -9, "C33": 305, "C35": 2, "C44": 97, "C46": -11, "C55": 101, "C66": 141}, "band_gap_eV": {"HSE06": 5.72, "DD-r²SCAN": 6.59, "r²SCAN": 4.59}, "gap_under_pressure_meV_per_GPa": {"HSE06": 0.4, "DD-r²SCAN": 7.8, "r²SCAN": 5.4}, "dipole_to_add_per_unit_charge_for_the_conduction_band_in_HSE06_eV": [0.9, 1.7, -2.1, 0.0, -2.7, 0.0]}, "states": [{"charge": 3, "net_spin_μB": 0, "structure_in_HSE06": {"point_group_within_0.1_Å": "1", "in_words": "One N lies between the sites, with 2 O at 1.24 to 1.26 Å. The host's other largest moves are O by 0.50 Å, O by 0.50 Å and Hf by 0.43 Å.", "nearest_atoms_Å": ["N 0.00 0.00 0.00", "O 0.31 -0.88 -0.82", "O 0.64 1.06 -0.20", "Hf 2.43 0.01 -1.13"]}, "Bader_charges_and_volumes_in_HSE06": "N +0.58 e and 6.5 Å³; the perfect host's Hf +2.77 e and 9.8 Å³; the perfect host's O -1.39 e and 12.5 Å³", "elastic_dipole_eV": {"HSE06": [6.5, 17.7, 13.5, 0.8, 1.9, -0.8], "DD-r²SCAN": [4.7, 17.8, 10.1, 0.9, 2.4, -0.7], "r²SCAN": [5.1, 17.1, 10.4, 0.9, 2.2, -0.6]}, "relaxation_volume_Å3": {"HSE06": 8.3, "DD-r²SCAN": 6.1, "r²SCAN": 6.7}, "relaxation_volume_with_the_Fermi_level_at_the_conduction_band_Å3": {"HSE06": 8.5, "DD-r²SCAN": 9.8, "r²SCAN": 9.3}, "slopes_of_the_formation_energy": {"meV_per_%_of_biaxial_strain": {"(0 0 1)": {"HSE06": -111, "DD-r²SCAN": -121, "r²SCAN": -116}}, "meV_per_%_of_strain_under_uniaxial_stress": {"[1 0 0]": {"HSE06": 29, "DD-r²SCAN": 44, "r²SCAN": 37}}}}, {"charge": 2, "net_spin_μB": 1, "structure_in_HSE06": {"point_group_within_0.04_Å": "1", "in_words": "One N lies between the sites, with 2 O at 1.34 to 1.35 Å. The host's other largest moves are O by 0.41 Å, O by 0.37 Å and Hf by 0.33 Å. The largest moments, in μB, are 0.59 on N, 0.15 on O and 0.13 on O.", "nearest_atoms_Å": ["N 0.00 0.00 0.00", "O 0.32 -0.87 -0.97", "O 0.64 1.17 -0.24", "Hf 2.36 0.00 -1.08"]}, "Bader_charges_and_volumes_in_HSE06": "N +0.22 e and 7.5 Å³", "elastic_dipole_eV": {"HSE06": [5.4, 11.6, 6.7, 0.1, 1.7, -1.7], "DD-r²SCAN": [4.6, 11.6, 4.9, 0.2, 2.0, -1.8], "r²SCAN": [5.0, 11.4, 5.4, 0.3, 1.9, -1.7]}, "relaxation_volume_Å3": {"HSE06": 5.0, "DD-r²SCAN": 3.7, "r²SCAN": 4.3}, "relaxation_volume_with_the_Fermi_level_at_the_conduction_band_Å3": {"HSE06": 5.1, "DD-r²SCAN": 6.2, "r²SCAN": 6.0}, "slopes_of_the_formation_energy": {"meV_per_%_of_biaxial_strain": {"(0 0 1)": {"HSE06": -103, "DD-r²SCAN": -109, "r²SCAN": -106}}, "meV_per_%_of_strain_under_uniaxial_stress": {"[1 0 0]": {"HSE06": 7, "DD-r²SCAN": 14, "r²SCAN": 9}}}}, {"charge": 1, "net_spin_μB": 0, "structure_in_HSE06": {"point_group_within_0.1_Å": "1", "in_words": "One N lies between the sites, with 2 O at 1.44 to 1.48 Å and 1 Hf at 2.15 Å. The host's other largest moves are O by 0.34 Å.", "nearest_atoms_Å": ["N 0.00 0.00 0.00", "O 0.24 1.35 -0.44", "O -0.19 -0.82 -1.22", "Hf 1.82 -0.04 -1.15"]}, "Bader_charges_and_volumes_in_HSE06": "N -0.18 e and 8.4 Å³", "elastic_dipole_eV": {"HSE06": [4.6, 7.6, 2.2, 0.4, 4.1, -3.5], "DD-r²SCAN": [4.6, 7.5, 2.1, 0.6, 4.2, -3.7], "r²SCAN": [5.2, 7.7, 2.6, 0.7, 3.9, -3.6]}, "relaxation_volume_Å3": {"HSE06": 2.4, "DD-r²SCAN": 1.9, "r²SCAN": 2.5}, "relaxation_volume_with_the_Fermi_level_at_the_conduction_band_Å3": {"HSE06": 2.5, "DD-r²SCAN": 3.1, "r²SCAN": 3.4}, "slopes_of_the_formation_energy": {"meV_per_%_of_biaxial_strain": {"(0 0 1)": {"HSE06": -88, "DD-r²SCAN": -89, "r²SCAN": -91}}, "meV_per_%_of_strain_under_uniaxial_stress": {"[1 0 0]": {"HSE06": 6, "DD-r²SCAN": 7, "r²SCAN": 1}}}}], "levels": [{"transition": "(+3/+2)", "above_the_valence_band_eV": {"HSE06": 0.94, "DD-r²SCAN": 1.16, "r²SCAN": 0.23}, "growth_of_its_distance_from_the_valence_band_meV_per_GPa": {"HSE06": -21, "DD-r²SCAN": -15, "r²SCAN": -15}, "growth_of_its_distance_from_the_conduction_band_meV_per_GPa": {"HSE06": 21, "DD-r²SCAN": 23, "r²SCAN": 20}}, {"transition": "(+2/+1)", "above_the_valence_band_eV": {"HSE06": 2.01, "DD-r²SCAN": 2.46, "r²SCAN": 1.17}, "growth_of_its_distance_from_the_valence_band_meV_per_GPa": {"HSE06": -16, "DD-r²SCAN": -11, "r²SCAN": -11}, "growth_of_its_distance_from_the_conduction_band_meV_per_GPa": {"HSE06": 16, "DD-r²SCAN": 19, "r²SCAN": 16}}], "agreement_of_the_methods": "Each of the defect's volumes and slopes has 3 methods. Of the 15 that aren't close to zero, they agree on every sign, and their range is a median 25% of the largest size. They agree on the order of the charges' volumes.", "series_in_HSE06": {"hydrostatic_pressure": {"volume_change_%": [-1.5, 0.0, 1.5], "pressure_GPa": [3.05, 0.0, -3.16], "band_gap_eV": [5.732, 5.718, 5.723], "charge_+3": {"change_in_formation_energy_meV": [135, 0, -189], "the_same_at_the_conduction_band_meV": [176, 0, -175], "mean_distance_from_N_to_its_2_nearest_O_Å": [1.248, 1.248, 1.248]}, "charge_+2": {"change_in_formation_energy_meV": [84, 0, -111], "the_same_at_the_conduction_band_meV": [111, 0, -102], "mean_distance_from_N_to_its_2_nearest_O_Å": [1.346, 1.347, 1.349]}, "charge_+1": {"change_in_formation_energy_meV": [47, 0, -52], "the_same_at_the_conduction_band_meV": [61, 0, -47], "mean_distance_from_N_to_its_2_nearest_O_Å": [1.455, 1.458, 1.461]}, "(+3/+2)_above_the_valence_band_eV": [0.889, 0.94, 1.018], "(+2/+1)_above_the_valence_band_eV": [1.973, 2.01, 2.069]}, "biaxial_strain_on_(0 0 1)": {"strain_%": [-2.0, -1.0, 0.0, 1.0, 2.0], "stress_GPa": [-8.91, -4.41, 0.0, 4.24, 8.28], "volume_change_per_unit_strain": 1.08, "band_gap_eV": [5.882, 5.782, 5.718, 5.67, 5.63], "rise_of_the_valence_top_beyond_its_mean_slope_meV": [-37, -8, 0, -7, -28], "charge_+3": {"change_in_formation_energy_meV": [134, 90, 0, -128, -289], "the_same_at_the_conduction_band_meV": [625, 281, 0, -273, -554], "mean_distance_from_N_to_its_2_nearest_O_Å": [1.248, 1.248, 1.248, 1.248, 1.248]}, "charge_+2": {"change_in_formation_energy_meV": [167, 94, 0, -110, -235], "the_same_at_the_conduction_band_meV": [495, 221, 0, -207, -412], "mean_distance_from_N_to_its_2_nearest_O_Å": [1.346, 1.347, 1.347, 1.348, 1.348]}, "charge_+1": {"change_in_formation_energy_meV": [183, 89, 0, -85, -169], "the_same_at_the_conduction_band_meV": [347, 152, 0, -134, -258], "mean_distance_from_N_to_its_2_nearest_O_Å": [1.452, 1.455, 1.458, 1.46, 1.462]}, "(+3/+2)_above_the_valence_band_eV": [0.974, 0.944, 0.94, 0.958, 0.994], "(+2/+1)_above_the_valence_band_eV": [2.026, 2.005, 2.01, 2.035, 2.076]}, "uniaxial_stress_along_[1 0 0]": {"strain_%": [-1.0, 0.0, 1.0], "stress_GPa": [-2.48, 0.0, 2.59], "volume_change_per_unit_strain": 0.49, "band_gap_eV": [5.737, 5.718, 5.7], "charge_+3": {"change_in_formation_energy_meV": [-35, 0, 20], "the_same_at_the_conduction_band_meV": [21, 0, -35], "mean_distance_from_N_to_its_2_nearest_O_Å": [1.248, 1.248, 1.248]}, "charge_+2": {"change_in_formation_energy_meV": [-10, 0, 3], "the_same_at_the_conduction_band_meV": [28, 0, -34], "mean_distance_from_N_to_its_2_nearest_O_Å": [1.347, 1.347, 1.348]}, "charge_+1": {"change_in_formation_energy_meV": [-5, 0, 5], "the_same_at_the_conduction_band_meV": [14, 0, -13], "mean_distance_from_N_to_its_2_nearest_O_Å": [1.456, 1.458, 1.459]}, "(+3/+2)_above_the_valence_band_eV": [0.966, 0.94, 0.923], "(+2/+1)_above_the_valence_band_eV": [2.015, 2.01, 2.012]}}, "run_times": ["HSE06 relaxation and search for lower states of the perfect supercell, in the DFT code (144 atoms): 42 s on one H200.", "HSE06 relaxation and search for lower states, in the DFT code, 3 runs (145 atoms): 45 to 49 s each on one H200.", "HSE06 relaxations and searches for lower states under strain of the perfect supercell, in the DFT code, 2 runs (144 atoms): 76 to 92 s each on one H200.", "HSE06 relaxations and searches for lower states under strain of the perfect supercell, in the DFT code (144 atoms): 138 s on one H100.", "HSE06 relaxations and searches for lower states under strain, in the DFT code, 3 runs (145 atoms): 223 to 292 s each on one H200.", "DD-r²SCAN relaxation and search for lower states of the perfect supercell, in the DFT code (144 atoms): 56 s on one H200.", "DD-r²SCAN relaxation and search for lower states, in the DFT code, 3 runs (145 atoms): 52 to 65 s each on one H200.", "r²SCAN relaxation and search for lower states of the perfect supercell, in the DFT code (144 atoms): 178 s on 16 vCPUs (AMD EPYC).", "r²SCAN relaxation and search for lower states, in the DFT code, 3 runs (145 atoms): 132 to 244 s each on 16 vCPUs (AMD EPYC)."]}